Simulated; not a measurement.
{"material": "Imm2 Cu₂GeTe₃(121) on Pnnm FeP₂(001)", "family": "metals on semiconductors and insulators", "design": {"substrate": "FeP2", "film": "Cu2GeTe3", "fit": 1}, "method": "One abrupt interface between two stoichiometric slabs in vacuum, at 0 K, with the film strained to the substrate. Indices are on the axes of each space group's standard setting. Each crystal was relaxed beforehand in r²SCAN+rVV10 in VASP. The learned potential PET-MAD ranked its faces and endings, and with D3 chose the arrangement, and but for magnetic metals and some other magnets set the film's thinning and inner displacements and each slab's far face, which DFT holds as they are. r²SCAN+rVV10 in our DFT code (PAW, 480 eV, dipole correction) relaxed up to 6 Å on each side of the interface, and the same atoms of each slab alone, for up to three pairs of endings. The values are those of the pair with the highest work of separation less the cost of its two cuts, which is the potential's less what the bare slabs gain in DFT. Band edges are those of the unstrained bulk crystals in HSE06, plus any spin–orbit shift from r²SCAN in VASP, lined up by the atoms' potentials in each slab's middle, and followed to the interface along any field there.", "check_against_measurements": {"summary": "The barriers were compared with published measurements on 249 pairs, whatever face was measured and with a pair's two barriers related by its measured gap, and were 0.45 eV off for electrons and 0.53 for holes (root mean square), with the largest misses on wide gaps. Their differences between two substrates under one metal beat predicting none, though for electrons only narrowly without the gaps of over 5 eV, but those between two metals on one substrate didn't: they were 0.44 eV off against 0.38, though 70% of those measured at 0.2 eV or more had the right sign. The works were compared with those of 62 pairs, mostly from liquid drops on ceramics or glass and then raised by 28% (the median by which the solid metals' calculated surface energies exceed their liquids' measured surface tensions), and were 0.76 J/m² too high on average, most of all on nitrides, SiC and diamond, and their differences were worse than predicting none (1.04 against 0.54 J/m²). The dipole is unchecked. Where two metals' barriers were calculated to differ by 0.65 eV or more, the measured difference was typically a third of that, so a ranking of metals is the calculation's, and may not hold in real contacts. The 25 electron barriers that were calculated at 0.6 eV or less, with 1.5 eV or more for holes, were 0.5 eV too low on average. About a fifth of the library was added after this comparison: most of its magnets, ordered alloys and semimetals, every crystal of over 24 atoms, and those with Pr, Nd or a noble gas. Eleven electron barriers with those metals, seven of them Cr's, were then 0.77 eV off, or 0.43 without Cr on BN, which was 2.2 eV too low. Three more were stopped unfinished.", "properties": {"electron barrier": {"bar": "missed, with an error in a change of substrate of 0.63 eV, against a bar of 0.40 and 1.31 for predicting no change", "least_change_taken_as_resolved": "0.65 eV"}, "hole barrier": {"bar": "missed, with an error in a change of substrate of 0.80 eV, against a bar of 0.40 and 1.71 for predicting no change", "least_change_taken_as_resolved": "0.8 eV"}}, "failed": {"a barrier's change between two metals on one substrate": "an error of 0.44 eV, against a bar of 0.40 and 0.38 for predicting no change", "work of separation": "an error in a change of 1.04 J/m², against a bar of 0.45 and 0.54 for predicting no change"}}, "known_limit": "Against measurements of liquid metals on crystals with a gap, this method's works of separation did worse than predicting no change. They are those of ideal, clean faces, and can be many times the measured ones, above all on diamond, SiC and nitrides.", "warnings": ["Nothing tests how far the two crystals would react in time, or whether this interface could be grown. Other faces, endings or oxygen contents can give very different values."], "caution": "Some of these results are doubtful; see the notes after them.", "substrate": {"formula": "FeP2", "space_group": "Pnnm", "lattice_lengths_A": [4.918, 5.621, 2.711], "face": "(001)", "cells_in_the_ending": 1, "outer_planes_before_relaxing": "FeP₂, FeP₂ at 1.4 Å, FeP₂ at 2.7 Å", "on_the_relaxed_bare_face": "each element's outermost atom lies at a depth of 0.0 Å for P and 0.0 Å for Fe", "hse06_gap_eV": 1.61, "r2scan_rvv10_gap_without_spin_orbit_coupling_eV": 0.68, "spin_orbit_coupling_included": false, "bare_ionisation_energy_eV": 5.76, "bare_electron_affinity_eV": 4.14}, "film": {"formula": "Cu2GeTe3", "space_group": "Imm2", "lattice_lengths_A": [4.28, 12.592, 5.886], "face": "(121)", "cells_in_the_ending": 1, "outer_planes_before_relaxing": "Te, Ge at 0.3 Å, CuTe at 1.1 Å, CuTe at 2.2 Å", "on_the_relaxed_bare_face": "each element's outermost atom lies at a depth of 0.0 Å for Te, 1.2 Å for Ge and 1.5 Å for Cu", "note": "The lattice lengths are the unstrained crystal's, and the bare levels the strained film's.", "bare_work_function_eV": 4.39}, "fit": "1 cell of Cu₂GeTe₃(121) on 2 of FeP₂(001), with [10-1] along [110], in 55.3 Å² and 126 atoms; the film is strained by +4.0% and +1.7% in the plane and −2.3% along its normal", "values": {"electron_barrier_eV": 0.59, "hole_barrier_eV": 1.02, "work_of_separation_J_per_m2": 1.57, "shortest_distance_across_A": 2.33, "interface_dipole_eV": -0.35}, "standard_errors": {}, "definitions": {"electron_barrier_eV": "The substrate's conduction edge less the Fermi level.", "hole_barrier_eV": "The Fermi level less the substrate's valence edge.", "work_of_separation_J_per_m2": "The energy to part the interface into two relaxed slabs, with the film still strained.", "shortest_distance_across_A": "The shortest distance between an atom of the substrate and one of the film.", "interface_dipole_eV": "How far joining raises the film's levels against the substrate's, from where a common vacuum level puts them."}, "search": ["the learned potential PET-MAD, with D3's dispersion, relaxed 32 placings, and has a work of separation of 1.47 J/m² for this one", "FeP₂ ends, before relaxing and in one cell of its face, in FeP₂, FeP₂ at 1.4 Å, FeP₂ at 2.7 Å", "Cu₂GeTe₃ ends, before relaxing and in one cell of its face, in Te, Ge at 0.3 Å, CuTe at 1.1 Å, CuTe at 2.2 Å"], "other_endings": [], "bonding": "shortest distance across 2.33 Å (Cu–P, the film's atom first); contacts within 1.17 times their covalent radii and 0.7 Å of both atoms' shortest: Cu–P 1.8 per nm² at 2.33 Å, Ge–P 3.6 per nm² at 2.39–2.42 Å, Te–Fe 7.2 per nm² at 2.53–2.86 Å, Ge–Fe 1.8 per nm² at 2.82 Å", "structure": {"cell_A": [[4.918, 5.621, 0.0], [-4.918, 5.621, 0.0], [0.0, 0.0, 48.0]], "symbols": "Fe P P Fe P P Fe P P Fe P P Fe P P Fe P P Fe P P Fe P P Fe P P Fe P P Fe P P Fe P P Fe P P Fe P P Fe P P Fe P P Fe P P Fe P P Fe P P Fe P P Fe P P Fe P P Fe P P Fe P P Fe P P Fe P P Fe P P Fe P P Fe P P Fe P P Fe P P Fe P P Fe P P Fe P P Cu Te Cu Te Ge Te Cu Te Cu Te Ge Te Cu Te Cu Te Ge Te Cu Te Cu Te Ge Te", "substrate_atoms": 102, "positions_from_the_learned_potential_A": [[-4.92, 5.62, 7.32], [-0.79, 9.22, 7.3], [0.8, 2.02, 7.31], [2.46, 2.81, 8.53], [1.62, 4.89, 8.5], [-1.62, 6.36, 8.51], [-4.92, 5.62, 9.93], [-0.84, 9.18, 9.91], [0.84, 2.07, 9.91], [2.46, 2.81, 11.25], [1.62, 4.89, 11.25], [-1.62, 6.35, 11.25], [0.0, 0.0, 12.59], [-0.84, 9.17, 12.59], [0.84, 2.08, 12.59], [-2.46, 8.43, 13.95], [1.62, 4.89, 13.95], [-1.62, 6.36, 13.95], [0.0, 0.0, 15.3], [-0.84, 9.17, 15.3], [0.84, 2.08, 15.3], [-2.46, 8.43, 16.66], [1.62, 4.89, 16.66], [-1.62, 6.36, 16.66], [0.0, 0.0, 18.01], [-0.84, 9.17, 18.01], [0.84, 2.08, 18.01], [-2.46, 8.43, 19.37], [1.62, 4.89, 19.37], [-1.62, 6.36, 19.37], [0.0, 0.0, 20.72], [-0.84, 9.17, 20.72], [0.84, 2.08, 20.72], [-2.46, 8.43, 22.08], [1.62, 4.89, 22.08], [-1.62, 6.36, 22.08], [0.0, 0.0, 23.44], [-0.84, 9.17, 23.44], [0.84, 2.08, 23.44], [-2.46, 8.43, 24.78], [1.62, 4.89, 24.77], [-1.62, 6.35, 24.78], [0.0, 11.23, 26.12], [-0.84, 9.16, 26.12], [0.82, 2.07, 26.11], [2.43, 2.78, 27.47], [1.62, 4.86, 27.44], [-1.6, 6.34, 27.55], [4.81, 5.61, 28.82], [-0.86, 9.13, 28.75], [0.76, 2.0, 28.69], [0.0, 5.62, 7.32], [-0.79, 3.6, 7.3], [0.8, 7.64, 7.31], [-2.46, 2.81, 8.53], [-3.29, 4.89, 8.5], [3.3, 6.36, 8.51], [0.0, 5.62, 9.93], [-0.84, 3.56, 9.91], [0.84, 7.69, 9.91], [-2.46, 2.81, 11.25], [-3.3, 4.89, 11.25], [3.3, 6.35, 11.25], [0.0, 5.62, 12.59], [-0.84, 3.55, 12.59], [0.84, 7.7, 12.59], [2.46, 8.43, 13.95], [-3.3, 4.89, 13.95], [3.3, 6.36, 13.95], [0.0, 5.62, 15.3], [-0.84, 3.55, 15.3], [0.84, 7.7, 15.3], [2.46, 8.43, 16.66], [-3.3, 4.89, 16.66], [3.3, 6.36, 16.66], [0.0, 5.62, 18.01], [-0.84, 3.55, 18.01], [0.84, 7.7, 18.01], [2.46, 8.43, 19.37], [-3.3, 4.89, 19.37], [3.3, 6.36, 19.37], [0.0, 5.62, 20.72], [-0.84, 3.55, 20.72], [0.84, 7.7, 20.72], [2.46, 8.43, 22.08], [-3.3, 4.89, 22.08], [3.3, 6.36, 22.08], [0.0, 5.62, 23.44], [-0.84, 3.55, 23.44], [0.84, 7.7, 23.44], [-2.46, 2.82, 24.77], [-3.3, 4.89, 24.79], [3.3, 6.35, 24.77], [-0.0, 5.63, 26.11], [-0.84, 3.56, 26.1], [0.84, 7.71, 26.11], [-2.43, 2.84, 27.45], [-3.32, 4.9, 27.58], [3.3, 6.36, 27.42], [0.09, 5.66, 28.79], [-0.75, 3.61, 28.81], [0.82, 7.72, 28.71], [-1.71, 3.09, 39.84], [-0.63, 1.09, 40.7], [2.74, 5.26, 39.26], [-1.75, 8.45, 39.73], [-3.7, 6.97, 38.88], [-2.91, 4.52, 38.29], [-0.02, 8.59, 37.86], [1.02, 6.2, 37.65], [-0.8, 4.59, 36.8], [0.15, 2.22, 36.53], [2.99, 6.14, 35.9], [-0.87, 9.36, 35.56], [-2.84, 7.88, 34.8], [-1.9, 5.46, 34.67], [1.07, 9.58, 33.89], [2.01, 7.17, 33.64], [0.06, 5.39, 32.96], [1.05, 2.96, 32.53], [-1.0, 1.53, 31.85], [0.54, 10.47, 31.38], [-1.63, 8.85, 30.99], [-1.21, 6.32, 30.88], [-2.5, 2.92, 30.28], [2.48, 5.61, 30.23]], "relaxed_positions_A": [[-4.92, 5.62, 7.32], [-0.79, 9.22, 7.3], [0.8, 2.02, 7.31], [2.46, 2.81, 8.53], [1.62, 4.89, 8.5], [-1.62, 6.36, 8.51], [-4.92, 5.62, 9.93], [-0.84, 9.18, 9.91], [0.84, 2.07, 9.91], [2.46, 2.81, 11.25], [1.62, 4.89, 11.25], [-1.62, 6.35, 11.25], [0.0, 0.0, 12.59], [-0.84, 9.17, 12.59], [0.84, 2.08, 12.59], [-2.46, 8.43, 13.95], [1.62, 4.89, 13.95], [-1.62, 6.36, 13.95], [0.0, 0.0, 15.3], [-0.84, 9.17, 15.3], [0.84, 2.08, 15.3], [-2.46, 8.43, 16.66], [1.62, 4.89, 16.66], [-1.62, 6.36, 16.66], [0.0, 0.0, 18.01], [-0.84, 9.17, 18.01], [0.84, 2.08, 18.01], [-2.46, 8.43, 19.37], [1.62, 4.89, 19.37], [-1.62, 6.36, 19.37], [0.0, 0.0, 20.72], [-0.84, 9.17, 20.72], [0.84, 2.08, 20.72], [-2.46, 8.43, 22.08], [1.62, 4.89, 22.08], [-1.62, 6.36, 22.08], [0.0, 0.0, 23.44], [-0.84, 9.17, 23.44], [0.84, 2.08, 23.44], [-2.46, 8.43, 24.8], [1.62, 4.89, 24.79], [-1.62, 6.36, 24.81], [0.0, 11.24, 26.15], [-0.84, 9.17, 26.15], [0.82, 2.06, 26.13], [2.44, 2.78, 27.51], [1.63, 4.87, 27.46], [-1.6, 6.34, 27.59], [4.83, 5.62, 28.87], [-0.89, 9.15, 28.87], [0.79, 1.99, 28.77], [0.0, 5.62, 7.32], [-0.79, 3.6, 7.3], [0.8, 7.64, 7.31], [-2.46, 2.81, 8.53], [-3.29, 4.89, 8.5], [3.3, 6.36, 8.51], [0.0, 5.62, 9.93], [-0.84, 3.56, 9.91], [0.84, 7.69, 9.91], [-2.46, 2.81, 11.25], [-3.3, 4.89, 11.25], [3.3, 6.35, 11.25], [0.0, 5.62, 12.59], [-0.84, 3.55, 12.59], [0.84, 7.7, 12.59], [2.46, 8.43, 13.95], [-3.3, 4.89, 13.95], [3.3, 6.36, 13.95], [0.0, 5.62, 15.3], [-0.84, 3.55, 15.3], [0.84, 7.7, 15.3], [2.46, 8.43, 16.66], [-3.3, 4.89, 16.66], [3.3, 6.36, 16.66], [0.0, 5.62, 18.01], [-0.84, 3.55, 18.01], [0.84, 7.7, 18.01], [2.46, 8.43, 19.37], [-3.3, 4.89, 19.37], [3.3, 6.36, 19.37], [0.0, 5.62, 20.72], [-0.84, 3.55, 20.72], [0.84, 7.7, 20.72], [2.46, 8.43, 22.08], [-3.3, 4.89, 22.08], [3.3, 6.36, 22.08], [0.0, 5.62, 23.44], [-0.84, 3.55, 23.44], [0.84, 7.7, 23.44], [-2.46, 2.82, 24.8], [-3.3, 4.89, 24.81], [3.3, 6.36, 24.79], [-0.0, 5.63, 26.14], [-0.85, 3.57, 26.12], [0.84, 7.7, 26.13], [-2.45, 2.84, 27.52], [-3.33, 4.92, 27.62], [3.3, 6.37, 27.49], [0.1, 5.65, 28.82], [-0.74, 3.62, 28.83], [0.83, 7.71, 28.79], [-1.62, 3.1, 39.89], [-0.54, 1.1, 40.75], [2.82, 5.27, 39.32], [-1.66, 8.46, 39.78], [-3.62, 6.98, 38.94], [-2.82, 4.53, 38.35], [0.07, 8.6, 37.91], [1.11, 6.21, 37.71], [-0.72, 4.6, 36.86], [0.23, 2.23, 36.59], [3.08, 6.15, 35.96], [-0.78, 9.37, 35.61], [-2.77, 7.88, 34.84], [-1.81, 5.47, 34.73], [1.18, 9.57, 34.0], [2.14, 7.18, 33.68], [0.14, 5.41, 32.99], [1.05, 2.91, 32.58], [-1.0, 1.45, 31.76], [0.45, 10.4, 31.55], [-1.73, 8.76, 31.01], [-1.2, 6.25, 30.9], [-2.52, 2.98, 30.34], [2.35, 5.49, 30.27]], "largest_force_eV_per_A": 0.036}, "notes_on_the_results": {"warnings": ["Alone, the slab of FeP₂ has states deep in its gap, as a face that isn't fully reconstructed does. Its bare levels, the dipole and the work may therefore be far from a real surface's, and so may the line-up where the crystals hardly bond.", "The joined cell has rearranged, moving an atom of Te in Cu₂GeTe₃ by 2.4 Å, and another search could end elsewhere.", "Alone, the slab of Cu₂GeTe₃ has rearranged, moving an atom of Ge by 1.3 Å. Its bare levels are that slab's, and the work is measured against it."]}, "run_times": ["structure search with the learned potential PET-MAD and D3 (126 atoms): 323 s on 16 vCPUs (AMD EPYC).", "r²SCAN+rVV10 potentials and edges of a bulk crystal in our DFT code (6 atoms): 7 s on 16 vCPUs (AMD EPYC).", "HSE06 band edges of a bulk crystal in our DFT code (6 atoms): 6 s on 16 vCPUs (AMD EPYC).", "r²SCAN+rVV10 relaxation of a slab in our DFT code, 3 runs (24 to 126 atoms): 47 to 306 s each on 16 vCPUs (Intel Xeon).", "r²SCAN+rVV10 single point of a slab in our DFT code, 3 runs (24 to 126 atoms): 32 to 394 s each on 16 vCPUs (Intel Xeon)."]}